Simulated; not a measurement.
{"material": "Pm-3m ZrRu(100) on Pmc2₁ AlInN₂(010) [wurtzite (10-10)]", "family": "metals on semiconductors and insulators", "design": {"substrate": "AlInN2", "film": "ZrRu", "fit": 1}, "method": "One abrupt interface between two stoichiometric slabs in vacuum, at 0 K, with the film strained to the substrate. Indices are on the axes of each space group's standard setting. Each crystal was relaxed beforehand in r²SCAN+rVV10 in VASP. The learned potential PET-MAD ranked its faces and endings, and with D3 chose the arrangement, and but for magnetic metals and some other magnets set the film's thinning and inner displacements and each slab's far face, which DFT holds as they are. r²SCAN+rVV10 in our DFT code (PAW, 480 eV, dipole correction) relaxed up to 6 Å on each side of the interface, and the same atoms of each slab alone, for up to three pairs of endings. The values are those of the pair with the highest work of separation less the cost of its two cuts, which is the potential's less what the bare slabs gain in DFT. Band edges are those of the unstrained bulk crystals in HSE06, plus any spin–orbit shift from r²SCAN in VASP, lined up by the atoms' potentials in each slab's middle, and followed to the interface along any field there.", "check_against_measurements": {"summary": "The barriers were compared with published measurements on 249 pairs, whatever face was measured and with a pair's two barriers related by its measured gap, and were 0.45 eV off for electrons and 0.53 for holes (root mean square), with the largest misses on wide gaps. Their differences between two substrates under one metal beat predicting none, though for electrons only narrowly without the gaps of over 5 eV, but those between two metals on one substrate didn't: they were 0.44 eV off against 0.38, though 70% of those measured at 0.2 eV or more had the right sign. The works were compared with those of 62 pairs, mostly from liquid drops on ceramics or glass and then raised by 28% (the median by which the solid metals' calculated surface energies exceed their liquids' measured surface tensions), and were 0.76 J/m² too high on average, most of all on nitrides, SiC and diamond, and their differences were worse than predicting none (1.04 against 0.54 J/m²). The dipole is unchecked. Where two metals' barriers were calculated to differ by 0.65 eV or more, the measured difference was typically a third of that, so a ranking of metals is the calculation's, and may not hold in real contacts. The 25 electron barriers that were calculated at 0.6 eV or less, with 1.5 eV or more for holes, were 0.5 eV too low on average. About a fifth of the library was added after this comparison: most of its magnets, ordered alloys and semimetals, every crystal of over 24 atoms, and those with Pr, Nd or a noble gas. Eleven electron barriers with those metals, seven of them Cr's, were then 0.77 eV off, or 0.43 without Cr on BN, which was 2.2 eV too low. Three more were stopped unfinished.", "properties": {"electron barrier": {"bar": "missed, with an error in a change of substrate of 0.63 eV, against a bar of 0.40 and 1.31 for predicting no change", "least_change_taken_as_resolved": "0.65 eV"}, "hole barrier": {"bar": "missed, with an error in a change of substrate of 0.80 eV, against a bar of 0.40 and 1.71 for predicting no change", "least_change_taken_as_resolved": "0.8 eV"}}, "failed": {"a barrier's change between two metals on one substrate": "an error of 0.44 eV, against a bar of 0.40 and 0.38 for predicting no change", "work of separation": "an error in a change of 1.04 J/m², against a bar of 0.45 and 0.54 for predicting no change"}}, "known_limit": "Against measurements of liquid metals on crystals with a gap, this method's works of separation did worse than predicting no change. They are those of ideal, clean faces, and can be many times the measured ones, above all on diamond, SiC and nitrides.", "warnings": ["Under this face, AlInN₂'s ordered cell has planes with unlike shares of In and Al, where a random alloy's are alike. So its bare levels and the values belong to this ordering and ending, and needn't be the alloy's.", "AlInN₂ is a small ordered cell, which stands for a crystal whose mixed atoms are usually disordered. Its gap and band edges may differ from a random one's by a few tenths of an eV.", "Nothing tests how far the two crystals would react in time, or whether this interface could be grown. Other faces, endings or oxygen contents can give very different values."], "caution": "Some of these results are doubtful; see the notes after them.", "substrate": {"formula": "AlInN2", "space_group": "Pmc2_1", "lattice_lengths_A": [3.288, 5.762, 5.368], "face": "(010)", "cells_in_the_ending": 1, "outer_planes_before_relaxing": "InN, AlN at 1.0 Å, AlN at 2.7 Å", "on_the_relaxed_bare_face": "each element's outermost atom lies at a depth of 0.0 Å for N, 0.1 Å for In and 0.8 Å for Al", "hse06_gap_eV": 2.51, "r2scan_rvv10_gap_without_spin_orbit_coupling_eV": 1.75, "spin_orbit_coupling_included": true, "bare_ionisation_energy_eV": 6.04, "bare_electron_affinity_eV": 3.53}, "film": {"formula": "ZrRu", "space_group": "Pm-3m", "lattice_lengths_A": [3.254, 3.254, 3.254], "face": "(100)", "cells_in_the_ending": 1, "outer_planes_before_relaxing": "Zr, Ru at 1.6 Å", "on_the_relaxed_bare_face": "each element's outermost atom lies at a depth of 0.0 Å for Zr and 1.5 Å for Ru", "note": "The lattice lengths are the unstrained crystal's, and the bare levels the strained film's.", "bare_work_function_eV": 4.15}, "fit": "5 cells of ZrRu(100) on 3 of AlInN₂(010), with [010] along [100], in 53.0 Å² and 136 atoms; the film is strained by +1.0% and −1.0% in the plane and +0.1% along its normal", "values": {"electron_barrier_eV": 0.42, "hole_barrier_eV": 2.1, "work_of_separation_J_per_m2": 3.13, "shortest_distance_across_A": 2.08, "interface_dipole_eV": 0.21}, "standard_errors": {}, "definitions": {"electron_barrier_eV": "The substrate's conduction edge less the Fermi level.", "hole_barrier_eV": "The Fermi level less the substrate's valence edge.", "work_of_separation_J_per_m2": "The energy to part the interface into two relaxed slabs, with the film still strained.", "shortest_distance_across_A": "The shortest distance between an atom of the substrate and one of the film.", "interface_dipole_eV": "How far joining raises the film's levels against the substrate's, from where a common vacuum level puts them."}, "search": ["the learned potential PET-MAD, with D3's dispersion, relaxed 32 placings of 2 pairs of endings, and has a work of separation of 3.30 J/m² for this one", "AlInN₂ ends, before relaxing and in one cell of its face, in InN, AlN at 1.0 Å, AlN at 2.7 Å", "ZrRu ends, before relaxing and in one cell of its face, in Zr, Ru at 1.6 Å", "AlInN₂'s indices are on its ordered cell's axes, and its (010) is the (10-10) face of its parent wurtzite"], "other_endings": ["in the same DFT with ZrRu ending in Ru, Zr at 1.6 Å, which ranks 0.28 J/m² behind: electron barrier 1.05 eV, hole barrier 1.46 eV, dipole −0.51 eV and work of separation 2.93 J/m², with a bare work function of 4.07 eV for ZrRu and Ru–N nearest across (its joined cell's furthest atom, of In, moved 0.55 Å)"], "bonding": "shortest distance across 2.08 Å (Zr–N, the film's atom first); contacts within 1.17 times their covalent radii and 0.7 Å of both atoms' shortest: Zr–N 5.7 per nm² at 2.08–2.22 Å, Zr–In 7.6 per nm² at 2.99–3.11 Å", "structure": {"cell_A": [[3.288, 0.0, 0.0], [0.0, 16.105, 0.0], [0.0, 0.0, 48.0]], "symbols": "In N Al N N Al N In In N Al N N Al N In In N Al N N Al N In In N Al N N Al N In In N Al N N Al N In In N Al N N Al N In In N Al N N Al N In In N Al N N Al N In In N Al N N Al N In In N Al N N Al N In In N Al N N Al N In In N Al N N Al N In Ru Zr Ru Zr Ru Zr Ru Zr Ru Zr Ru Zr Ru Zr Ru Zr Ru Zr Ru Zr Ru Zr Ru Zr Ru Zr Ru Zr Ru Zr Ru Zr Ru Zr Ru Zr Ru Zr Ru Zr", "substrate_atoms": 96, "positions_from_the_learned_potential_A": [[3.29, 5.17, 6.98], [3.29, 3.13, 6.82], [1.64, 2.66, 7.61], [1.64, 0.78, 7.85], [1.64, 3.48, 9.37], [1.64, 5.35, 9.59], [3.29, 0.51, 10.4], [3.29, 2.69, 10.47], [0.0, 5.36, 12.5], [0.0, 3.18, 12.58], [1.64, 2.67, 13.44], [1.64, 0.8, 13.59], [1.64, 3.48, 15.14], [1.64, 5.36, 15.29], [0.0, 0.5, 16.15], [0.0, 2.68, 16.23], [0.0, 5.36, 18.26], [0.0, 3.18, 18.34], [1.64, 2.67, 19.2], [1.64, 0.8, 19.36], [1.64, 3.48, 20.9], [1.64, 5.36, 21.05], [0.0, 0.5, 21.92], [0.0, 2.68, 21.99], [3.28, 5.37, 23.99], [0.0, 3.18, 24.08], [1.65, 2.65, 24.92], [1.65, 0.78, 25.12], [1.65, 3.45, 26.59], [1.64, 5.33, 26.73], [3.29, 0.29, 27.87], [0.01, 2.8, 27.83], [3.29, 10.54, 6.98], [3.29, 8.5, 6.82], [1.64, 8.03, 7.61], [1.64, 6.15, 7.85], [1.64, 8.84, 9.37], [1.64, 10.71, 9.59], [3.29, 5.88, 10.4], [3.29, 8.06, 10.47], [0.0, 10.73, 12.5], [0.0, 8.55, 12.58], [1.64, 8.04, 13.44], [1.64, 6.16, 13.59], [1.64, 8.85, 15.14], [1.64, 10.73, 15.29], [0.0, 5.87, 16.15], [0.0, 8.05, 16.23], [0.0, 10.73, 18.26], [0.0, 8.55, 18.34], [1.64, 8.04, 19.2], [1.64, 6.16, 19.36], [1.64, 8.85, 20.9], [1.64, 10.73, 21.05], [0.0, 5.87, 21.92], [0.0, 8.05, 21.99], [3.28, 10.74, 24.02], [3.28, 8.57, 24.1], [1.64, 8.07, 24.94], [1.64, 6.18, 25.07], [1.63, 8.95, 26.63], [1.6, 10.83, 26.87], [3.28, 5.81, 27.59], [3.28, 8.16, 27.78], [3.29, 15.91, 6.98], [3.29, 13.87, 6.82], [1.64, 13.4, 7.61], [1.64, 11.52, 7.85], [1.64, 14.21, 9.37], [1.64, 16.08, 9.59], [3.29, 11.25, 10.4], [3.29, 13.43, 10.47], [0.0, 16.1, 12.5], [0.0, 13.92, 12.58], [1.64, 13.41, 13.44], [1.64, 11.53, 13.59], [1.64, 14.22, 15.14], [1.64, 16.09, 15.29], [0.0, 11.24, 16.15], [0.0, 13.42, 16.23], [0.0, 16.1, 18.26], [0.0, 13.92, 18.34], [1.64, 13.41, 19.2], [1.64, 11.53, 19.36], [1.64, 14.22, 20.9], [1.64, 16.09, 21.05], [0.0, 11.24, 21.92], [0.0, 13.42, 21.99], [0.0, 16.08, 24.0], [0.03, 13.91, 24.1], [1.68, 13.4, 24.95], [1.63, 11.54, 25.15], [1.74, 14.23, 26.62], [1.65, 16.09, 26.79], [3.24, 11.4, 27.9], [0.14, 13.7, 27.88], [0.19, 0.95, 41.18], [1.84, 2.56, 39.92], [0.19, 0.95, 38.19], [1.84, 2.57, 36.63], [0.2, 0.91, 34.96], [1.82, 2.52, 33.49], [0.22, 0.99, 31.69], [1.68, 2.89, 30.36], [0.19, 13.83, 41.18], [1.84, 15.44, 39.92], [0.19, 13.84, 38.19], [1.84, 15.45, 36.63], [0.22, 13.84, 34.87], [1.9, 15.4, 33.18], [0.27, 13.84, 31.21], [2.18, 15.83, 29.77], [0.19, 10.61, 41.18], [1.84, 12.22, 39.92], [0.19, 10.62, 38.19], [1.84, 12.23, 36.63], [0.19, 10.66, 34.96], [1.89, 12.27, 33.19], [0.2, 10.57, 31.69], [2.13, 11.86, 29.8], [0.19, 7.39, 41.18], [1.84, 9.0, 39.92], [0.19, 7.4, 38.19], [1.84, 9.01, 36.63], [0.18, 7.4, 35.03], [1.81, 9.04, 33.47], [0.15, 7.41, 31.91], [1.67, 8.69, 30.31], [0.19, 4.17, 41.18], [1.84, 5.78, 39.92], [0.19, 4.17, 38.19], [1.84, 5.79, 36.63], [0.18, 4.17, 35.03], [1.82, 5.79, 33.36], [0.15, 4.17, 31.93], [3.2, 5.79, 29.66]], "relaxed_positions_A": [[3.29, 5.17, 6.98], [3.29, 3.13, 6.82], [1.64, 2.66, 7.61], [1.64, 0.78, 7.85], [1.64, 3.48, 9.37], [1.64, 5.35, 9.59], [3.29, 0.51, 10.4], [3.29, 2.69, 10.47], [0.0, 5.36, 12.5], [0.0, 3.18, 12.58], [1.64, 2.67, 13.44], [1.64, 0.8, 13.59], [1.64, 3.48, 15.14], [1.64, 5.36, 15.29], [0.0, 0.5, 16.15], [0.0, 2.68, 16.23], [0.0, 5.36, 18.26], [0.0, 3.18, 18.34], [1.64, 2.67, 19.2], [1.64, 0.8, 19.36], [1.64, 3.48, 20.9], [1.64, 5.36, 21.05], [0.0, 0.5, 21.92], [0.0, 2.68, 21.99], [3.28, 5.37, 24.01], [-0.01, 3.17, 24.08], [1.64, 2.67, 24.93], [1.62, 0.8, 25.16], [1.65, 3.5, 26.57], [1.64, 5.38, 26.75], [3.22, 0.24, 27.93], [0.02, 2.9, 27.82], [3.29, 10.54, 6.98], [3.29, 8.5, 6.82], [1.64, 8.03, 7.61], [1.64, 6.15, 7.85], [1.64, 8.84, 9.37], [1.64, 10.71, 9.59], [3.29, 5.88, 10.4], [3.29, 8.06, 10.47], [0.0, 10.73, 12.5], [0.0, 8.55, 12.58], [1.64, 8.04, 13.44], [1.64, 6.16, 13.59], [1.64, 8.85, 15.14], [1.64, 10.73, 15.29], [0.0, 5.87, 16.15], [0.0, 8.05, 16.23], [0.0, 10.73, 18.26], [0.0, 8.55, 18.34], [1.64, 8.04, 19.2], [1.64, 6.16, 19.36], [1.64, 8.85, 20.9], [1.64, 10.73, 21.05], [0.0, 5.87, 21.92], [0.0, 8.05, 21.99], [3.25, 10.75, 24.04], [3.27, 8.58, 24.09], [1.62, 8.08, 24.95], [1.63, 6.2, 25.07], [1.61, 8.95, 26.62], [1.55, 10.82, 26.89], [3.29, 5.85, 27.6], [3.27, 8.18, 27.79], [3.29, 15.91, 6.98], [3.29, 13.87, 6.82], [1.64, 13.4, 7.61], [1.64, 11.52, 7.85], [1.64, 14.21, 9.37], [1.64, 16.08, 9.59], [3.29, 11.25, 10.4], [3.29, 13.43, 10.47], [0.0, 16.1, 12.5], [0.0, 13.92, 12.58], [1.64, 13.41, 13.44], [1.64, 11.53, 13.59], [1.64, 14.22, 15.14], [1.64, 16.09, 15.29], [0.0, 11.24, 16.15], [0.0, 13.42, 16.23], [0.0, 16.1, 18.26], [0.0, 13.92, 18.34], [1.64, 13.41, 19.2], [1.64, 11.53, 19.36], [1.64, 14.22, 20.9], [1.64, 16.09, 21.05], [0.0, 11.24, 21.92], [0.0, 13.42, 21.99], [-0.02, 16.1, 24.03], [-0.01, 13.93, 24.09], [1.64, 13.41, 24.95], [1.6, 11.56, 25.16], [1.68, 14.23, 26.61], [1.59, 16.09, 26.85], [3.17, 11.39, 27.92], [0.08, 13.68, 27.84], [0.24, 0.94, 41.2], [1.88, 2.55, 39.95], [0.24, 0.94, 38.22], [1.88, 2.55, 36.66], [0.25, 0.89, 34.98], [1.88, 2.51, 33.5], [0.3, 0.98, 31.73], [1.72, 2.88, 30.36], [0.24, 13.82, 41.2], [1.88, 15.43, 39.95], [0.24, 13.82, 38.22], [1.88, 15.44, 36.66], [0.26, 13.83, 34.9], [1.94, 15.39, 33.23], [0.36, 13.82, 31.34], [2.28, 15.78, 29.85], [0.24, 10.6, 41.2], [1.88, 12.21, 39.95], [0.24, 10.6, 38.22], [1.88, 12.22, 36.66], [0.24, 10.66, 34.98], [1.92, 12.25, 33.24], [0.28, 10.55, 31.73], [2.23, 11.86, 29.87], [0.24, 7.38, 41.2], [1.88, 8.99, 39.95], [0.24, 7.38, 38.22], [1.88, 9.0, 36.66], [0.23, 7.39, 35.06], [1.87, 9.04, 33.49], [0.2, 7.4, 31.97], [1.7, 8.66, 30.34], [0.24, 4.16, 41.2], [1.88, 5.77, 39.95], [0.24, 4.16, 38.22], [1.88, 5.77, 36.66], [0.23, 4.16, 35.05], [1.88, 5.77, 33.39], [0.2, 4.15, 31.96], [3.21, 5.79, 29.68]], "largest_force_eV_per_A": 0.068}, "notes_on_the_results": {"warnings": ["The joined cell has rearranged, moving an atom of Zr in ZrRu by 1.4 Å, and another search could end elsewhere."]}, "run_times": ["structure search with the learned potential PET-MAD and D3 (136 atoms): 403 s on 16 vCPUs (AMD EPYC).", "r²SCAN+rVV10 potentials and edges of a bulk crystal in our DFT code (8 atoms): 5 s on 16 vCPUs (AMD EPYC).", "HSE06 band edges of a bulk crystal in our DFT code (8 atoms): 9 s on 16 vCPUs (AMD EPYC).", "r²SCAN+rVV10 relaxation of a slab in our DFT code, 5 runs (40 to 136 atoms): 93 to 539 s each on 16 vCPUs (AMD EPYC, Intel Xeon).", "r²SCAN+rVV10 single point of a slab in our DFT code, 5 runs (40 to 136 atoms): 31 to 507 s each on 16 vCPUs (AMD EPYC, Intel Xeon)."]}